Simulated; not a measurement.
{"formula": "Cs4GeSb2Cl12", "space_group": "R-3m", "property": "Bader charges", "method": {"name": "r²SCAN+rVV10, with Bader's analysis of the density", "program": "our DFT code", "known_error": "In our tests on over 100 crystals, our DFT code's and VASP's mean charges of an element differed by 0.01 e in the median, and by about 0.3 e at most, in perchlorates, where our DFT code's match a calculation with all the electrons."}, "notes": ["Sites are numbered by element in the order of the structure's list, and are given only where an element's atoms differ by 0.05 e or more.", "A Bader charge is not an oxidation state: in a salt it's usually smaller, and in an alloy it also counts how the atoms share the space.", "Our own script averages the atoms' charges, and gives any maximum of the density on a bond between two like atoms of a non-metal or metalloid to those atoms.", "The values leave out spin–orbit coupling.", "The remaining notes are on the crystal's structure and ground state.", "The gap of a halide in r²SCAN+rVV10 is typically 25 to 35% too narrow, by our tests.", "With spin–orbit coupling a gap in r²SCAN+rVV10 is usually too narrow, so it needn't be nearer the real one than the gap without."], "values": {"mean_charges_e": {"Cs": 0.89, "Ge": 1.19, "Sb": 1.66, "Cl": -0.67}, "charges_of_unlike_sites_e": {"Cl1": -0.64, "Cl2": -0.7}, "mean_basin_volumes_Å3": {"Cs": 38.3, "Ge": 15.1, "Sb": 18.3, "Cl": 32.4}}, "structure": {"cell": {"a": 7.492, "c": 36.669}, "sites": [["Cs", "6c", 0, 0, 0.1245], ["Cs", "6c", 0, 0, 0.3754], ["Ge", "3a", 0, 0, 0], ["Sb", "6c", 0, 0, 0.2451], ["Cl", "18h", 0.161, 0.839, 0.2074], ["Cl", "18h", 0.1623, 0.8377, 0.9586]], "relaxed_in": "r²SCAN+rVV10", "starting_structure": "a guess, made by putting other elements into another crystal's structure, and relaxing or resizing it with learned potentials"}, "ground_state": {"method": "r²SCAN+rVV10", "program": "our DFT code", "energy_above_hull_meV_per_atom": 2, "magnetic_order": "none"}, "run_times": {"this_property": ["Our DFT code, r²SCAN+rVV10 single point with Bader charges (19 atoms, 64 k-points): 69 s on 4 vCPUs (Intel Xeon)."]}}